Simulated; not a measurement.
{"title": "Diffusion of Cl through Ta, as an interstitial", "series": ["Cl in elemental metals, between the sites", "Light impurities in Ta, between the sites"], "method": "Plane-wave PAW DFT in VASP 6.6.1, in a neutral periodic cell of the ideal crystal, of fixed size, with no spin–orbit coupling. The supercells have no spin, though PBEsol tested the guest's main structures for a moment. The learned potentials PET-OMat-S 1.0 and PET-MAD-S 1.6 proposed structures and shaped the optimiser's steps, and give none of the values. r²SCAN relaxed them with quicker settings: a coarse 2×2×2 k-mesh, a smearing of 0.2 eV, a cutoff of 400 eV, and softer PAW datasets, some with fewer semicore shells. Those also gave the guest's force constants, by central differences with the host held still. Its final energies are single points at 500 eV, with the recommended or harder datasets, on a 4×4×4 mesh in the coarse mesh's density (Harris's energy), extrapolated from a smearing of 0.1 eV to none. For those each structure was given any symmetry that it had within 0.1 Å, and stretched to those datasets' lattice, which was relaxed at 800 eV. r²SCAN+rVV10, PBEsol and RPBE gave single points at those structures on the coarse mesh, stretched to each one's own lattice (for r²SCAN+rVV10 only to first order, by the pressure), and take r²SCAN's correction for the mesh and its force constants. Each relaxed its own gases and elements.", "search": "Between them the potentials found 2 forms and tried 25 paths. r²SCAN's runs on those that could matter numbered 2 for single points, 1 for relaxations and 1 for searches for saddles. Each new saddle that converged was followed down to its ends. Twenty random cases were searched again, harder and from another seed but with the same potentials. They gave no path that was over 0.02 eV (1%) lower. The guest may push out a host atom that stays near, but the crystal has no other defect. In a real film, grain boundaries are often much faster than the lattice.", "definitions": "A migration barrier is the highest saddle of the lowest path found on which the guest can travel without end in those directions, over its lowest form. Directions are on the conventional cell's three axes. The diffusivity is a lone interstitial's, from harmonic transition-state theory for each hop found, summed over the crystal's network of them. It counts only the guest's own vibrations, and leaves out the host's, tunnelling, recrossing, expansion, melting and changes of phase. The theory fails where a barrier is under a few kT, and an error of 0.1 eV is 0.75 decades at 400 °C. The activation energy and D₀ are those of the tangent to ln D against 1/kT. The permeability is the interstitials' steady flux times a film's thickness, with 1 bar of each named gas on one side and no guest on the other. It assumes a dilute solution, surfaces in equilibrium with the gases, and that no compound of the guest forms, so under a reactive gas it's only a coefficient, to be scaled down to the guest's real activity. A relaxation volume is the defect's swelling of the crystal at a fixed shape: the rise in the cell's pressure times its volume, over the bulk modulus for an even scaling of the perfect crystal. A free crystal's can differ much where the crystal is anisotropic or its atoms shift under pressure, and a small one even in sign. The strain energy is roughly what the even swelling would release, and hasn't been taken off.", "known_errors": "We found no sound measurement for this sort of guest and host, so these values are unchecked. In tests, a still finer mesh moved barriers by up to 0.04 eV (3%) in eight cases, harder datasets at 600 eV by up to 0.01 eV (1%) in six, and a self-consistent density by as much in five. The fine mesh's own correction can be 0.2 eV (about 10%), so the path that the coarse one chose may not be quite the lowest. The cell's size wasn't tested. Relaxation volumes come from the coarse mesh, and were up to 12% off for five interstitials, and probably about 20% for copper's vacancy, though one doubtful test gave 50%. A hop that seemed to lie well under the highest had only one single point, which can miss its top.", "host": {"name": "Ta", "structure": "body-centred cubic", "space_group": "Im-3m (229)", "r²SCAN lattice constants, Å": [3.308, 3.308, 3.308], "r²SCAN bulk modulus, under a uniform stretch with no relaxation, GPa": 202, "supercell": "108 sites, about 14 Å or more from their images"}, "traps": "In r²SCAN, a vacancy binds this guest by 3.05 eV. With vacancies in equilibrium, r²SCAN has only about 10^-1 of the guests as interstitials at 400 °C. So a measured diffusivity would be that much lower, unless the guest moves faster with vacancies, which wasn't calculated. Such traps lower the effective diffusivity, but not the steady permeation by interstitials.", "values": {"migration barrier in all three dimensions, eV": {"static": {"r²SCAN": 1.09, "r²SCAN+rVV10": 1.11, "PBEsol": 1.08, "RPBE": 0.95}, "with zero-point energies": {"r²SCAN": 1.07, "r²SCAN+rVV10": 1.1, "PBEsol": 1.06, "RPBE": 0.94}}, "agreement": "r²SCAN, r²SCAN+rVV10, PBEsol and RPBE put the lowest static barrier from 0.95 to 1.11 eV, a spread of 15% of r²SCAN's value.", "diffusivity": {"log₁₀ D, with D in m²/s": {"100 °C": {"r²SCAN": -21.6, "r²SCAN+rVV10": -21.8, "PBEsol": -21.3, "RPBE": -19.7}, "400 °C": {"r²SCAN": -15.0, "r²SCAN+rVV10": -15.2, "PBEsol": -14.9, "RPBE": -14.0}, "800 °C": {"r²SCAN": -12.0, "r²SCAN+rVV10": -12.1, "PBEsol": -11.9, "RPBE": -11.3}}, "activation energy at 400 °C, eV": {"r²SCAN": 1.09, "r²SCAN+rVV10": 1.11, "PBEsol": 1.07, "RPBE": 0.95}, "log₁₀ D₀ at 400 °C, with D₀ in m²/s": {"r²SCAN": -6.8, "r²SCAN+rVV10": -6.8, "PBEsol": -6.8, "RPBE": -6.8}}, "log₁₀ of the permeability, in atoms m⁻¹ s⁻¹": {"under Cl₂": {"100 °C": {"r²SCAN": -17.5, "r²SCAN+rVV10": -15.5, "PBEsol": -19.2, "RPBE": -24.7}, "400 °C": {"r²SCAN": -1.9, "r²SCAN+rVV10": -0.8, "PBEsol": -2.9, "RPBE": -5.9}, "800 °C": {"r²SCAN": 5.3, "r²SCAN+rVV10": 6.0, "PBEsol": 4.8, "RPBE": 2.8}}, "under HCl and H₂": {"100 °C": {"r²SCAN": -30.8, "r²SCAN+rVV10": -28.7, "PBEsol": -31.9, "RPBE": -37.1}, "400 °C": {"r²SCAN": -9.5, "r²SCAN+rVV10": -8.3, "PBEsol": -10.1, "RPBE": -13.0}, "800 °C": {"r²SCAN": 0.4, "r²SCAN+rVV10": 1.2, "PBEsol": 0.0, "RPBE": -1.8}}}}, "the lowest form, in r²SCAN": {"form": "The guest lies 1.65 Å from the nearest site, which is one of Ta.", "guest's nearest atoms' distances, Å": {"Ta": [2.23, 2.23, 2.42, 2.42, 2.42, 2.42]}, "guest's Bader charge, e": -1.29, "guest's Bader volume, Å³": 14.5, "quanta of the guest's vibrations, meV": [37, 37, 65], "relaxation volume, Å³": 18.7, "strain energy of the fixed cell, eV": 0.11, "atoms around the guest (x y z from it, Å)": "Ta -2.23 0.00 0.00; Ta 2.23 0.00 0.00; Ta 0.00 -1.71 -1.71; Ta 0.00 1.71 -1.71; Ta 0.00 -1.71 1.71; Ta 0.00 1.71 1.71; Ta 1.68 0.00 -3.31; Ta 1.68 -3.31 0.00"}, "the highest saddle for travel in all three dimensions, in r²SCAN": {"on a hop in which": "the guest moves 1.65 Å", "form": "The guest lies 1.85 Å from the nearest site, which is one of Ta.", "guest's nearest atoms' distances, Å": {"Ta": [2.29, 2.29, 2.29, 2.29, 2.97, 2.97, 2.97, 2.97]}, "guest's Bader charge, e": -1.15, "guest's Bader volume, Å³": 15.0, "quanta of the guest's vibrations across the path, meV": [52, 52], "relaxation volume, Å³": 20.8, "strain energy of the fixed cell, eV": 0.14, "atoms around the guest (x y z from it, Å)": "Ta 0.00 -2.11 -0.90; Ta -2.11 0.00 0.90; Ta 0.00 2.11 -0.90; Ta 2.11 0.00 0.90; Ta 1.67 0.00 -2.46; Ta 0.00 -1.67 2.46; Ta 0.00 1.67 2.46; Ta -1.67 0.00 -2.46"}, "path": {"about": "These hops can be repeated without end, with any steps between forms that differ by under 0.35 Å, which are taken to have no barrier and aren't listed. Energies here are r²SCAN's with the quicker settings, which can be 0.1 eV or more off, over form A, which is the lowest. A form with no energy wasn't fully relaxed in DFT, and its shape may be a learned potential's.", "forms": {"A": {"energy, eV": 0.0, "form": "The guest lies 1.65 Å from the nearest site, which is one of Ta.", "guest's nearest atoms' distances, Å": {"Ta": [2.23, 2.23, 2.42, 2.42, 2.42, 2.42]}}}, "hops": [{"from": "A", "to": "A", "in which": "the guest moves 1.65 Å", "top, eV": 1.1}]}, "run_times": ["a perfect crystal, relaxed in r²SCAN in VASP, 3 runs (1 atoms): 37 to 83 s each on 32 vCPUs (AMD EPYC, Intel Xeon).", "a perfect crystal, relaxed in PBEsol in VASP, 2 runs (1 atoms): 37 to 65 s each on 32 vCPUs (AMD EPYC, Intel Xeon).", "a perfect crystal, relaxed in RPBE in VASP, 2 runs (1 atoms): 53 to 56 s each on 32 vCPUs (AMD EPYC).", "a perfect crystal, relaxed in r²SCAN+rVV10 in VASP, 2 runs (1 atoms): 51 to 73 s each on 32 vCPUs (AMD EPYC).", "a reference gas, relaxed in r²SCAN in VASP, with its vibrations, 3 runs (2 atoms): 197 to 272 s each on 16 vCPUs (AMD EPYC).", "a reference gas, relaxed in PBEsol in VASP, with its vibrations, 3 runs (2 atoms): 118 to 195 s each on 16 vCPUs (AMD EPYC).", "a reference gas, relaxed in RPBE in VASP, with its vibrations, 3 runs (2 atoms): 90 to 118 s each on 16 vCPUs (AMD EPYC).", "a reference gas, relaxed in r²SCAN+rVV10 in VASP, with its vibrations, 3 runs (2 atoms): 550 to 918 s each on 16 vCPUs (AMD EPYC).", "single points in r²SCAN and r²SCAN+rVV10 in VASP, with Bader charges by critic2, and r²SCAN's levels on the fine mesh, 3 runs (108 to 109 atoms): 3,978 to 8,152 s each on 32 vCPUs (AMD EPYC).", "a PBEsol single point in VASP, on the coarse mesh, 3 runs (108 to 109 atoms): 1,259 to 1,286 s each on 16 vCPUs (AMD EPYC, Intel Xeon).", "a RPBE single point in VASP, on the coarse mesh, 3 runs (108 to 109 atoms): 1,324 to 2,332 s each on 16 vCPUs (AMD EPYC).", "a search for forms and paths with the learned potential PET-OMat-S 1.0, which only proposes structures (109 atoms): 240 s on 8 vCPUs (AMD EPYC).", "a search for forms and paths with the learned potential PET-MAD-S 1.6, which only proposes structures (109 atoms): 359 s on 8 vCPUs (AMD EPYC).", "the choice of the next runs, with any further paths from the learned potential PET-OMat-S 1.0, 3 runs: 1 to 2 s each on 4 vCPUs (AMD EPYC, Intel Xeon).", "a r²SCAN single point in VASP, to screen a proposed structure, 2 runs (109 atoms): 1,382 to 2,514 s each on 16 vCPUs (AMD EPYC).", "a r²SCAN relaxation in VASP, with the guest's force constants (109 atoms): 4,088 s on 32 vCPUs (Intel Xeon).", "a r²SCAN search for a saddle in VASP, with the guest's force constants and a descent to its ends (109 atoms): 7,163 s on 32 vCPUs (AMD EPYC).", "PBEsol single points in VASP, with and without spin, 2 runs (109 atoms): 2,854 to 3,528 s each on 16 vCPUs (AMD EPYC)."]}